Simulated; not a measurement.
{"series": "On the (111) face of a bixbyite oxide, Hacac hands one acac to a metal atom, while the rest of it bonds to an O atom", "what_changes": "the compound", "about": "These values are gathered from the members' own records, and the series may have further members that aren't given here. A pair of members is compared in the methods that have both. The methods disagree on it if two put it in opposite orders, each by more than any stated margin, and it's otherwise too close to tell if one is within that margin. Signs are counted likewise. A percentage is null where the mean size is within the margin. Agreement between methods doesn't show that they're right.", "quantities": [{"quantity": "the barrier from the lowest earlier minimum on the surface to the saddle, in eV", "methods_and_checks": ["A model of a step in thermal atomic layer etching. Materials and reagents are varied systematically, so this pair needn't be a known or workable etch. A star marks what is bound to the surface. Each gas is the one written molecule, though some would condense or form dimers, as those of Al and Ga do strongly. Plane-wave PAW DFT on slabs in the DFT code, with no zero-point terms. A learned potential proposed the structures, r²SCAN+rVV10 converged them, and any other method is a single point on those. This sort of step hasn't been checked against measurements on surfaces. RPBE has no dispersion term, so can put a state that dispersion binds, as it does a large adsorbed molecule, far too high. The methods' agreement is therefore also counted without it. A search with twice the effort and another seed led DFT to a highest saddle or a product over 0.1 eV lower in 8 of 28 repeated cases (by up to 1.19 eV), and to another sort of outcome in 3. On bare oxides alone, it found a lower one in 4 of 7."], "members": [{"member": "In₂O₃", "note": "No reliable value was found."}, {"member": "Sc₂O₃", "note": "O* + Hacac → O–H* + acac*. acac is acetylacetonate. H goes to a bridging O of the same Sc atom. Its own record lists a doubt.", "r²SCAN+rVV10": 0.17, "HSE06-D3(BJ)": 0.15, "rev-vdW-DF2": 0.16, "RPBE": 0.1, "ωB97M-V": 0.2}, {"member": "Y₂O₃", "note": "O* + Hacac → O–H* + acac*. acac is acetylacetonate. H goes to a bridging O of the same Y atom. Its own record lists a doubt.", "r²SCAN+rVV10": 0.16, "HSE06-D3(BJ)": 0.15, "rev-vdW-DF2": 0.16, "RPBE": 0.09, "ωB97M-V": 0.16}], "agreement": {"margin": 0.03, "all methods but RPBE": {"on_each_member's_sign": {"agree": 2, "disagree": 0}, "on_each_pair's_order": {"agree": 0, "disagree": 0, "too_close_to_tell": 1}}, "all methods": {"on_each_member's_sign": {"agree": 2, "disagree": 0}, "on_each_pair's_order": {"agree": 0, "disagree": 0, "too_close_to_tell": 1}}, "HSE06-D3(BJ) against r²SCAN+rVV10": {"on_each_member's_sign": {"agree": 2, "disagree": 0}, "on_each_pair's_order": {"agree": 0, "disagree": 0, "too_close_to_tell": 1}, "mean_difference": -0.015, "mean_absolute_difference_as_percent_of_the_mean_size": 9.1, "mean_absolute_difference_in_changes_between_members_as_percent_of_their_mean_size": null}, "rev-vdW-DF2 against r²SCAN+rVV10": {"on_each_member's_sign": {"agree": 2, "disagree": 0}, "on_each_pair's_order": {"agree": 0, "disagree": 0, "too_close_to_tell": 1}, "mean_difference": -0.005, "mean_absolute_difference_as_percent_of_the_mean_size": 3.0, "mean_absolute_difference_in_changes_between_members_as_percent_of_their_mean_size": null}, "ωB97M-V against r²SCAN+rVV10": {"on_each_member's_sign": {"agree": 2, "disagree": 0}, "on_each_pair's_order": {"agree": 0, "disagree": 0, "too_close_to_tell": 1}, "mean_difference": 0.015, "mean_absolute_difference_as_percent_of_the_mean_size": 9.1, "mean_absolute_difference_in_changes_between_members_as_percent_of_their_mean_size": null}, "RPBE against r²SCAN+rVV10": {"on_each_member's_sign": {"agree": 2, "disagree": 0}, "on_each_pair's_order": {"agree": 0, "disagree": 0, "too_close_to_tell": 1}, "mean_difference": -0.07, "mean_absolute_difference_as_percent_of_the_mean_size": 42.4, "mean_absolute_difference_in_changes_between_members_as_percent_of_their_mean_size": null}}}, {"quantity": "the largest rise on the whole way from the reactants to the products, any desorption included, in eV", "methods_and_checks": ["A model of a step in thermal atomic layer etching. Materials and reagents are varied systematically, so this pair needn't be a known or workable etch. A star marks what is bound to the surface. Each gas is the one written molecule, though some would condense or form dimers, as those of Al and Ga do strongly. Plane-wave PAW DFT on slabs in the DFT code, with no zero-point terms. A learned potential proposed the structures, r²SCAN+rVV10 converged them, and any other method is a single point on those. This sort of step hasn't been checked against measurements on surfaces. RPBE has no dispersion term, so can put a state that dispersion binds, as it does a large adsorbed molecule, far too high. The methods' agreement is therefore also counted without it. A search with twice the effort and another seed led DFT to a highest saddle or a product over 0.1 eV lower in 8 of 28 repeated cases (by up to 1.19 eV), and to another sort of outcome in 3. On bare oxides alone, it found a lower one in 4 of 7."], "members": [{"member": "In₂O₃", "note": "No reliable value was found."}, {"member": "Sc₂O₃", "note": "O* + Hacac → O–H* + acac*. acac is acetylacetonate. H goes to a bridging O of the same Sc atom. Its own record lists a doubt.", "r²SCAN+rVV10": 0.17, "HSE06-D3(BJ)": 0.15, "rev-vdW-DF2": 0.16, "RPBE": 0.19, "ωB97M-V": 0.2}, {"member": "Y₂O₃", "note": "O* + Hacac → O–H* + acac*. acac is acetylacetonate. H goes to a bridging O of the same Y atom. Its own record lists a doubt.", "r²SCAN+rVV10": 0.16, "HSE06-D3(BJ)": 0.15, "rev-vdW-DF2": 0.16, "RPBE": 0.09, "ωB97M-V": 0.16}], "agreement": {"margin": 0.03, "all methods but RPBE": {"on_each_member's_sign": {"agree": 2, "disagree": 0}, "on_each_pair's_order": {"agree": 0, "disagree": 0, "too_close_to_tell": 1}}, "all methods": {"on_each_member's_sign": {"agree": 2, "disagree": 0}, "on_each_pair's_order": {"agree": 0, "disagree": 0, "too_close_to_tell": 1}}, "HSE06-D3(BJ) against r²SCAN+rVV10": {"on_each_member's_sign": {"agree": 2, "disagree": 0}, "on_each_pair's_order": {"agree": 0, "disagree": 0, "too_close_to_tell": 1}, "mean_difference": -0.015, "mean_absolute_difference_as_percent_of_the_mean_size": 9.1, "mean_absolute_difference_in_changes_between_members_as_percent_of_their_mean_size": null}, "rev-vdW-DF2 against r²SCAN+rVV10": {"on_each_member's_sign": {"agree": 2, "disagree": 0}, "on_each_pair's_order": {"agree": 0, "disagree": 0, "too_close_to_tell": 1}, "mean_difference": -0.005, "mean_absolute_difference_as_percent_of_the_mean_size": 3.0, "mean_absolute_difference_in_changes_between_members_as_percent_of_their_mean_size": null}, "ωB97M-V against r²SCAN+rVV10": {"on_each_member's_sign": {"agree": 2, "disagree": 0}, "on_each_pair's_order": {"agree": 0, "disagree": 0, "too_close_to_tell": 1}, "mean_difference": 0.015, "mean_absolute_difference_as_percent_of_the_mean_size": 9.1, "mean_absolute_difference_in_changes_between_members_as_percent_of_their_mean_size": null}, "RPBE against r²SCAN+rVV10": {"on_each_member's_sign": {"agree": 2, "disagree": 0}, "on_each_pair's_order": {"agree": 0, "disagree": 0, "too_close_to_tell": 1}, "mean_difference": -0.025, "mean_absolute_difference_as_percent_of_the_mean_size": 27.3, "mean_absolute_difference_in_changes_between_members_as_percent_of_their_mean_size": null}}}, {"quantity": "the saddle's energy from the gas, in eV", "methods_and_checks": ["A model of a step in thermal atomic layer etching. Materials and reagents are varied systematically, so this pair needn't be a known or workable etch. A star marks what is bound to the surface. Each gas is the one written molecule, though some would condense or form dimers, as those of Al and Ga do strongly. Plane-wave PAW DFT on slabs in the DFT code, with no zero-point terms. A learned potential proposed the structures, r²SCAN+rVV10 converged them, and any other method is a single point on those. This sort of step hasn't been checked against measurements on surfaces. RPBE has no dispersion term, so can put a state that dispersion binds, as it does a large adsorbed molecule, far too high. The methods' agreement is therefore also counted without it. A search with twice the effort and another seed led DFT to a highest saddle or a product over 0.1 eV lower in 8 of 28 repeated cases (by up to 1.19 eV), and to another sort of outcome in 3. On bare oxides alone, it found a lower one in 4 of 7."], "members": [{"member": "In₂O₃", "note": "No reliable value was found."}, {"member": "Sc₂O₃", "note": "O* + Hacac → O–H* + acac*. acac is acetylacetonate. H goes to a bridging O of the same Sc atom. Its own record lists a doubt.", "r²SCAN+rVV10": -1.44, "HSE06-D3(BJ)": -1.47, "rev-vdW-DF2": -1.14, "RPBE": 0.19, "ωB97M-V": -1.49}, {"member": "Y₂O₃", "note": "O* + Hacac → O–H* + acac*. acac is acetylacetonate. H goes to a bridging O of the same Y atom. Its own record lists a doubt.", "r²SCAN+rVV10": -1.5, "HSE06-D3(BJ)": -1.49, "rev-vdW-DF2": -1.24, "RPBE": 0.01, "ωB97M-V": -1.57}], "agreement": {"margin": 0.03, "all methods but RPBE": {"on_each_member's_sign": {"agree": 2, "disagree": 0}, "on_each_pair's_order": {"agree": 0, "disagree": 0, "too_close_to_tell": 1}}, "all methods": {"on_each_member's_sign": {"agree": 0, "disagree": 1, "too_close_to_tell": 1}, "on_each_pair's_order": {"agree": 0, "disagree": 0, "too_close_to_tell": 1}}, "HSE06-D3(BJ) against r²SCAN+rVV10": {"on_each_member's_sign": {"agree": 2, "disagree": 0}, "on_each_pair's_order": {"agree": 0, "disagree": 0, "too_close_to_tell": 1}, "mean_difference": -0.01, "mean_absolute_difference_as_percent_of_the_mean_size": 1.4, "mean_absolute_difference_in_changes_between_members_as_percent_of_their_mean_size": 66.7}, "rev-vdW-DF2 against r²SCAN+rVV10": {"on_each_member's_sign": {"agree": 2, "disagree": 0}, "on_each_pair's_order": {"agree": 1, "disagree": 0}, "mean_difference": 0.28, "mean_absolute_difference_as_percent_of_the_mean_size": 19.0, "mean_absolute_difference_in_changes_between_members_as_percent_of_their_mean_size": 66.7}, "ωB97M-V against r²SCAN+rVV10": {"on_each_member's_sign": {"agree": 2, "disagree": 0}, "on_each_pair's_order": {"agree": 1, "disagree": 0}, "mean_difference": -0.06, "mean_absolute_difference_as_percent_of_the_mean_size": 4.1, "mean_absolute_difference_in_changes_between_members_as_percent_of_their_mean_size": 33.3}, "RPBE against r²SCAN+rVV10": {"on_each_member's_sign": {"agree": 0, "disagree": 1, "too_close_to_tell": 1}, "on_each_pair's_order": {"agree": 1, "disagree": 0}, "mean_difference": 1.57, "mean_absolute_difference_as_percent_of_the_mean_size": 106.8, "mean_absolute_difference_in_changes_between_members_as_percent_of_their_mean_size": 200.0}}}, {"quantity": "the adsorption energy, in eV", "methods_and_checks": ["A model of a step in thermal atomic layer etching. Materials and reagents are varied systematically, so this pair needn't be a known or workable etch. A star marks what is bound to the surface. Each gas is the one written molecule, though some would condense or form dimers, as those of Al and Ga do strongly. Plane-wave PAW DFT on slabs in the DFT code, with no zero-point terms. A learned potential proposed the structures, r²SCAN+rVV10 converged them, and any other method is a single point on those. This sort of step hasn't been checked against measurements on surfaces. RPBE has no dispersion term, so can put a state that dispersion binds, as it does a large adsorbed molecule, far too high. The methods' agreement is therefore also counted without it. A search with twice the effort and another seed led DFT to a highest saddle or a product over 0.1 eV lower in 8 of 28 repeated cases (by up to 1.19 eV), and to another sort of outcome in 3. On bare oxides alone, it found a lower one in 4 of 7."], "members": [{"member": "In₂O₃", "note": "O* + Hacac → O–H* + acac*. acac is acetylacetonate. ", "r²SCAN+rVV10": -1.6, "HSE06-D3(BJ)": -1.5, "rev-vdW-DF2": -1.21, "RPBE": 0.16, "ωB97M-V": -1.63}, {"member": "Sc₂O₃", "note": "O* + Hacac → O–H* + acac*. acac is acetylacetonate. Its own record lists a doubt.", "r²SCAN+rVV10": -1.61, "HSE06-D3(BJ)": -1.63, "rev-vdW-DF2": -1.3, "RPBE": 0.09, "ωB97M-V": -1.69}, {"member": "Y₂O₃", "note": "O* + Hacac → O–H* + acac*. acac is acetylacetonate. Its own record lists a doubt. ", "r²SCAN+rVV10": -1.67, "HSE06-D3(BJ)": -1.64, "rev-vdW-DF2": -1.4, "RPBE": -0.09, "ωB97M-V": -1.73}], "agreement": {"margin": 0.03, "all methods but RPBE": {"on_each_member's_sign": {"agree": 3, "disagree": 0}, "on_each_pair's_order": {"agree": 1, "disagree": 0, "too_close_to_tell": 2}}, "all methods": {"on_each_member's_sign": {"agree": 1, "disagree": 2}, "on_each_pair's_order": {"agree": 1, "disagree": 0, "too_close_to_tell": 2}}, "HSE06-D3(BJ) against r²SCAN+rVV10": {"on_each_member's_sign": {"agree": 3, "disagree": 0}, "on_each_pair's_order": {"agree": 1, "disagree": 0, "too_close_to_tell": 2}, "mean_difference": 0.0367, "mean_absolute_difference_as_percent_of_the_mean_size": 3.1, "mean_absolute_difference_in_changes_between_members_as_percent_of_their_mean_size": 171.4}, "rev-vdW-DF2 against r²SCAN+rVV10": {"on_each_member's_sign": {"agree": 3, "disagree": 0}, "on_each_pair's_order": {"agree": 2, "disagree": 0, "too_close_to_tell": 1}, "mean_difference": 0.323, "mean_absolute_difference_as_percent_of_the_mean_size": 19.9, "mean_absolute_difference_in_changes_between_members_as_percent_of_their_mean_size": 171.4}, "ωB97M-V against r²SCAN+rVV10": {"on_each_member's_sign": {"agree": 3, "disagree": 0}, "on_each_pair's_order": {"agree": 2, "disagree": 0, "too_close_to_tell": 1}, "mean_difference": -0.0567, "mean_absolute_difference_as_percent_of_the_mean_size": 3.5, "mean_absolute_difference_in_changes_between_members_as_percent_of_their_mean_size": 71.4}, "RPBE against r²SCAN+rVV10": {"on_each_member's_sign": {"agree": 1, "disagree": 2}, "on_each_pair's_order": {"agree": 2, "disagree": 0, "too_close_to_tell": 1}, "mean_difference": 1.68, "mean_absolute_difference_as_percent_of_the_mean_size": 103.3, "mean_absolute_difference_in_changes_between_members_as_percent_of_their_mean_size": 257.1}}}, {"quantity": "the reaction energy, in eV", "methods_and_checks": ["A model of a step in thermal atomic layer etching. Materials and reagents are varied systematically, so this pair needn't be a known or workable etch. A star marks what is bound to the surface. Each gas is the one written molecule, though some would condense or form dimers, as those of Al and Ga do strongly. Plane-wave PAW DFT on slabs in the DFT code, with no zero-point terms. A learned potential proposed the structures, r²SCAN+rVV10 converged them, and any other method is a single point on those. This sort of step hasn't been checked against measurements on surfaces. RPBE has no dispersion term, so can put a state that dispersion binds, as it does a large adsorbed molecule, far too high. The methods' agreement is therefore also counted without it. A search with twice the effort and another seed led DFT to a highest saddle or a product over 0.1 eV lower in 8 of 28 repeated cases (by up to 1.19 eV), and to another sort of outcome in 3. On bare oxides alone, it found a lower one in 4 of 7."], "members": [{"member": "In₂O₃", "note": "O* + Hacac → O–H* + acac*. acac is acetylacetonate. It's to the lowest product that was found, and not the path's own. In that product the ligand is mainly on another metal atom than the reacting one.", "r²SCAN+rVV10": -2.72, "HSE06-D3(BJ)": -2.61, "rev-vdW-DF2": -2.14, "RPBE": -0.78, "ωB97M-V": -2.84}, {"member": "Sc₂O₃", "note": "O* + Hacac → O–H* + acac*. acac is acetylacetonate. It's to the lowest product that was found, and not the path's own. In that product the ligand is mainly on another metal atom than the reacting one. Its own record lists a doubt.", "r²SCAN+rVV10": -2.86, "HSE06-D3(BJ)": -2.94, "rev-vdW-DF2": -2.47, "RPBE": -1.29, "ωB97M-V": -3.1}, {"member": "Y₂O₃", "note": "O* + Hacac → O–H* + acac*. acac is acetylacetonate. It's to the lowest product that was found, and not the path's own. In that product the ligand is mainly on another metal atom than the reacting one. Its own record lists a doubt.", "r²SCAN+rVV10": -3.44, "HSE06-D3(BJ)": -3.46, "rev-vdW-DF2": -3.04, "RPBE": -1.81, "ωB97M-V": -3.67}], "agreement": {"margin": 0.03, "all methods but RPBE": {"on_each_member's_sign": {"agree": 3, "disagree": 0}, "on_each_pair's_order": {"agree": 3, "disagree": 0}}, "all methods": {"on_each_member's_sign": {"agree": 3, "disagree": 0}, "on_each_pair's_order": {"agree": 3, "disagree": 0}}, "HSE06-D3(BJ) against r²SCAN+rVV10": {"on_each_member's_sign": {"agree": 3, "disagree": 0}, "on_each_pair's_order": {"agree": 3, "disagree": 0}, "mean_difference": 0.00333, "mean_absolute_difference_as_percent_of_the_mean_size": 2.3, "mean_absolute_difference_in_changes_between_members_as_percent_of_their_mean_size": 26.4}, "rev-vdW-DF2 against r²SCAN+rVV10": {"on_each_member's_sign": {"agree": 3, "disagree": 0}, "on_each_pair's_order": {"agree": 3, "disagree": 0}, "mean_difference": 0.457, "mean_absolute_difference_as_percent_of_the_mean_size": 15.2, "mean_absolute_difference_in_changes_between_members_as_percent_of_their_mean_size": 26.4}, "ωB97M-V against r²SCAN+rVV10": {"on_each_member's_sign": {"agree": 3, "disagree": 0}, "on_each_pair's_order": {"agree": 3, "disagree": 0}, "mean_difference": -0.197, "mean_absolute_difference_as_percent_of_the_mean_size": 6.5, "mean_absolute_difference_in_changes_between_members_as_percent_of_their_mean_size": 16.7}, "RPBE against r²SCAN+rVV10": {"on_each_member's_sign": {"agree": 3, "disagree": 0}, "on_each_pair's_order": {"agree": 3, "disagree": 0}, "mean_difference": 1.71, "mean_absolute_difference_as_percent_of_the_mean_size": 57.0, "mean_absolute_difference_in_changes_between_members_as_percent_of_their_mean_size": 51.4}}}]}